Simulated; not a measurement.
{"reaction": "CoCp(CO)2 + HI → CoI(CO)2 + CpH", "what": "Protolysis in the gas: the I of HI takes the place of Cp on Co, and that leaves with its H.", "abbreviations": {"CpH": "cyclopentadiene, C5H6", "Cp": "cyclopentadienyl, C5H5"}, "about": "One reaction of two uncharged molecules in the gas. The first is a precursor for atomic layer or chemical vapour deposition, a fragment of one or the product of its earlier exchanges, and the other a co-reactant, etchant, by-product or radical that it may meet. Such reactions run where doses overlap, and are only analogues of those on a surface. The reaction was listed by rule, so the same pair may react faster in another way, and its molecules may never have been made. Each is taken as a monomer, though some, such as BH3 and many of Al's, dimerise. Formulas show which atoms are joined, and no multiple bonds.", "method": {"program": "PySCF 2.15.1, in Gaussian basis sets with density fitting. Elements beyond Kr have scalar-relativistic core potentials, and lighter ones no relativity.", "search": "The learned potential OrbMol-v2 searched each molecule's shapes, conformers and spins. It sought the path from random guesses with the bonds half made, and by drawing the free molecules together, and followed each saddle down on both sides. Isomers of one complex are taken to interconvert freely.", "structures": "The lowest few forms of each molecule and the lowest path's saddles were relaxed in ωB97X-D3(BJ), in def2-TZVP with def2-SVP on C and H. So were that path's intermediates, and the reactants' complex and the deepest one where the potential binds them by over 34 kJ/mol, in one whole spin. That functional also gave the harmonic vibrations (by finite differences), the dipoles, the Mayer bond orders and the Hirshfeld charges, whose free atoms are spherical, spin-restricted Hartree–Fock ones.", "energies": "Single points on those structures in def2-TZVPD, with no counterpoise correction. ωB97M-V is the main method, and each molecule has the spin that is lowest in it. Open shells are unrestricted, and so is a singlet saddle, pair's complex or molecule with a partly filled d shell, where ωB97X-D3(BJ) finds that lower. Those states were tested for stability only in that functional, from which the others start. The d⁰ molecules of Cr, Ru and Os were tested too, unless a doubt says otherwise, but are taken as open shells only where all four functionals prefer that by 8 kJ/mol or more, since exact exchange favours it. Other singlet molecules are restricted and untested. r²SCAN has no exact exchange, and usually puts barriers too low. Spin–orbit coupling is left out, but for the levels of free O, OH and halogen atoms, which are from separate first-order PBE0 runs in our DFT code.", "CCSD(T)": "On restricted Hartree–Fock orbitals with a frozen core, in def2-TZVPP, plus MP2's change on going to def2-QZVPP. It isn't extrapolated to a complete basis. Transition metals' outer s and p shells, and the d shells of Ga to Br and In to I, are correlated in these valence bases with no counterpoise correction, which overbinds their saddles and complexes (by up to 26 kJ/mol, or 39%, in a few tests in MP2).", "thermal_terms": "Ideal gases at 1 bar, of rigid rotors with unscaled harmonic vibrations, each in one conformer. The entropy of modes under about 100 cm⁻¹ is damped by Grimme's formula. All the methods share these terms.", "rates": "Transition-state theory from the free reactants over each saddle, with Eckart's tunnelling. That is in series with their meeting, as hard spheres 5 Å across, and with the products' parting, by detailed balance with such a meeting (or for a single product, with its falling apart at kT/h). They're forward rates, in the limit of high pressure, with any complex in a steady state. An error of 10 kJ/mol changes one eightfold at 300 °C. The shared entropies' error can be tenfold too, and isn't in the spread."}, "known_errors": ["Against measurements on small molecules, ωB97M-V missed three of our five marks. Its reaction enthalpies are off by 7 kJ/mol on average (8%) in 27 cases with no transition metal, which passed, and by 20 (24%) in 14 with one, which missed. Its 16 rates of abstraction are off threefold on average, which passed. Its 12 other rates are off twentyfold, and their changes between like cases by 106%, which missed. The worst are its only two of transition metals: Ti(NMe2)4 with NH3 is ten million times too slow, for no known reason, and Fe(CO)4 with H2, which changes spin, 20,000 times too fast. Its 20 activation energies are off by 7 kJ/mol (42%), which missed. In that order CCSD(T), which lacks that Ti case, is off by 6%, 16%, elevenfold, eightfold and 21%. Four more cases have no calculated rate. Nearly all the rates are of silanes and germanes, and none is of Mo, W, Ru, Rh or Ir, nor of an exchange between centres, a silylation, an addition to an oxo or a transfer of O.", "In 47 random cases with a rate, most of them small, a separate search from other random starts gave one over ten times higher in 1 (2%), by 300,000 times, and over ten times lower in 2.", "DFT refines only the potential's lowest saddle for a stage, unless that fails. "], "molecules": {"CoCp(CO)2": {"spin": "singlet", "reacting_bonds": ["Co–C 2.06 Å, order 0.51; summed over that group's 5 donor atoms, 2.08"], "charges_e": ["Co -0.00"], "dipole_D": 2.05, "symmetry_number": 1}, "HI": {"spin": "singlet", "reacting_bonds": ["H–I 1.61 Å, order 0.99"], "dipole_D": 0.51, "symmetry_number": 1}, "CoI(CO)2": {"spin": "triplet", "reacting_bonds": ["Co–I 2.45 Å, order 0.97"], "charges_e": ["Co +0.12"], "dipole_D": 4.72, "symmetry_number": 2}, "CpH": {"spin": "singlet", "reacting_bonds": ["H–C 1.11 Å, order 0.92"], "dipole_D": 0.49, "symmetry_number": 2}}, "reaction_enthalpy_at_298_K_kJ_mol": {"ωB97M-V": 3.2, "PW6B95-D3(BJ)": 14.9, "PBE0-D3(BJ)": 13.0, "r²SCAN-D4": 71.0, "CCSD(T)": 94.4, "range": "91.2 kJ/mol, 232% of their mean size", "signs": "agree"}, "of_which_zero_point_kJ_mol": 2.6, "reaction_entropy_at_298_K_J_mol_K": 59.1, "ωB97M-V_reaction_free_energy_at_1_bar_kJ_mol": {"100 °C": -18.6, "200 °C": -24.1, "300 °C": -29.5, "400 °C": -34.7}, "paths": [{"whole_spin": "singlet", "tries": 176, "path": "The lowest found. A lower one may exist.", "stages": [{"imaginary_mode_cm-1": "576i", "enthalpy_over_the_free_reactants_at_298_K_kJ_mol": {"ωB97M-V": 88.7, "PW6B95-D3(BJ)": 84.6, "PBE0-D3(BJ)": 78.0, "r²SCAN-D4": 77.2, "range": "11.5 kJ/mol, 14% of their mean size", "signs": "agree"}, "of_which_zero_point_kJ_mol": 1.4, "entropy_at_298_K_J_mol_K": -153.8, "parting": ["Co–C 2.06 Å, order 0.56; summed over that group's 5 donor atoms, 2.20", "H–I 2.23 Å, order 0.36"], "forming": ["Co–I 3.43 Å, order 0.20", "H–C 1.29 Å, order 0.53"], "other_bonds_between_the_two": ["Co–H 1.86 Å, order 0.16"], "charge_on_the_first_reactants_atoms_e": 0.48, "structure_Å": "Co 0.00 0.00 0.00; C -1.54 0.10 1.36; H -1.41 -0.03 2.44; C -1.79 -1.00 0.42; H -2.40 -1.88 0.66; C -1.83 -0.32 -0.88; H -1.97 -0.83 -1.84; C -1.68 1.07 -0.72; H -1.66 1.81 -1.51; C -1.50 1.33 0.68; H -1.31 2.31 1.13; C 1.39 0.17 1.13; O 2.25 0.31 1.86; C 1.06 -0.30 -1.42; O 1.70 -0.48 -2.34; I 0.86 -3.28 0.51; H -0.69 -1.68 0.41"}], "lowest_complexes_found": [{"what": "the products' complex", "enthalpy_over_the_free_reactants_at_298_K_kJ_mol": {"ωB97M-V": -22.8, "PW6B95-D3(BJ)": -19.9, "PBE0-D3(BJ)": -27.3, "r²SCAN-D4": -27.4, "range": "7.5 kJ/mol, 31% of their mean size", "signs": "agree"}, "entropy_at_298_K_J_mol_K": -162.1, "parting": ["Co–C 2.01 Å, order 0.52; summed over that group's 5 donor atoms, 2.49", "H–I 2.87 Å, order 0.00"], "forming": ["Co–I 2.56 Å, order 0.83", "H–C 1.10 Å, order 0.94"], "charge_on_the_first_reactants_atoms_e": 0.23}]}, {"whole_spin": "triplet", "tries": 152, "path": "The lowest found. A lower one may exist.", "stages": [{"imaginary_mode_cm-1": "198i", "enthalpy_over_the_free_reactants_at_298_K_kJ_mol": {"ωB97M-V": 56.6, "PW6B95-D3(BJ)": 54.0, "PBE0-D3(BJ)": 47.2, "r²SCAN-D4": 88.5, "range": "41.3 kJ/mol, 67% of their mean size", "signs": "agree"}, "of_which_zero_point_kJ_mol": -12.2, "entropy_at_298_K_J_mol_K": -118.3, "parting": ["Co–C 2.25 Å, order 0.31; summed over that group's 5 donor atoms, 1.04", "H–I 1.71 Å, order 0.73"], "forming": ["Co–I 2.75 Å, order 0.40", "H–C 1.77 Å, order 0.18"], "charge_on_the_first_reactants_atoms_e": -0.04, "spin_on_them": 1.96, "structure_Å": "Co 0.00 0.00 0.00; C -0.01 -1.35 1.80; H 0.99 -1.69 2.06; C -1.01 -2.11 1.16; H -0.90 -3.12 0.77; C -2.21 -1.33 1.13; H -3.20 -1.69 0.83; C -1.93 -0.08 1.75; H -2.64 0.74 1.90; C -0.58 -0.08 2.17; H -0.09 0.70 2.76; C 1.53 -0.75 -0.86; O 2.44 -1.24 -1.31; C 0.35 1.87 -0.09; O 0.55 2.99 -0.08; I -1.77 -0.18 -2.10; H -2.16 -0.81 -0.57"}]}], "rates": {"whole_spin": "triplet", "°C": [100, 200, 300, 400], "log10_rate_constant_cm3_per_molecule_and_s": {"ωB97M-V": [-20.6, -18.9, -17.7, -16.8], "PW6B95-D3(BJ)": [-20.3, -18.6, -17.4, -16.6], "PBE0-D3(BJ)": [-19.3, -17.8, -16.8, -16.1], "r²SCAN-D4": [-25.1, -22.4, -20.6, -19.3], "range": [5.8, 4.6, 3.8, 3.2]}, "ωB97M-V_log10_chance_per_collision": [-11.0, -9.3, -8.2, -7.4], "ωB97M-V_limited_at_300_°C_by": "a saddle", "ωB97M-V_tunnelling_factor_at_the_highest_saddle": [1.0, 1.0, 1.0, 1.0]}, "doubts": ["Some of these results are doubtful; see the notes after them."], "notes_on_the_results": {"doubts": ["The rate is the triplet path's, which the reactants in their lowest spins can reach only by a change of spin. That crossing wasn't calculated, and can make it far slower.", "The singlet path, which the reactants enter with no crossing, gives a log10 rate constant of -22.4 at 300 °C in ωB97M-V, which is what would remain if they never crossed on the way in."]}, "run_times": ["search over shapes, conformers and spins, with the learned potential OrbMol-v2, 4 runs (2 to 15 atoms): 7 to 104 s each on 4 vCPUs (AMD EPYC, Intel Xeon).", "ωB97X-D3(BJ) relaxations and vibrations, and single points in four functionals, in PySCF (15 atoms): 2,814 s on 8 vCPUs (AMD EPYC).", "ωB97X-D3(BJ) relaxations and vibrations, and single points in four functionals, in PySCF, 2 runs (2 to 11 atoms): 11 to 154 s each on 4 vCPUs (AMD EPYC).", "ωB97X-D3(BJ) relaxations and vibrations, and single points in four functionals, in PySCF (6 atoms): 1,850 s on 16 vCPUs (Intel Xeon).", "search for a reaction's path, with the learned potential OrbMol-v2, 4 runs (17 atoms): 393 to 1,129 s each on 16 vCPUs (AMD EPYC).", "ωB97X-D3(BJ) saddle search and vibrations, and single points in four functionals, in PySCF, 2 runs (17 atoms): 2,272 to 3,669 s each on 8 vCPUs (AMD EPYC).", "ωB97X-D3(BJ) relaxation of a complex, its vibrations, and single points in four functionals, in PySCF (17 atoms): 2,436 s on 8 vCPUs (AMD EPYC).", "CCSD(T) in a triple-zeta basis, and MP2 in that and a quadruple-zeta one, in PySCF (15 atoms): 3,223 s on 32 vCPUs (AMD EPYC).", "CCSD(T) in a triple-zeta basis, and MP2 in that and a quadruple-zeta one, in PySCF (2 atoms): 5 s on 4 vCPUs (AMD EPYC).", "CCSD(T) in a triple-zeta basis, and MP2 in that and a quadruple-zeta one, in PySCF (6 atoms): 2,695 s on 16 vCPUs (AMD EPYC).", "CCSD(T) in a triple-zeta basis, and MP2 in that and a quadruple-zeta one, in PySCF (11 atoms): 295 s on 8 vCPUs (AMD EPYC)."]}